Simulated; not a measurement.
{"series": "Single impacts of Xe at 6.8 eV on bare Pt(111), aimed at point 8 of an evenly scattered sequence", "what_changes": "the angle from the normal", "about": "These values are gathered from the members' own records, and the series may have further members that aren't given here. A pair of members is compared in the methods that have both. The methods disagree on it if two put it in opposite orders, each by more than any stated margin, and it's otherwise too close to tell if one is within that margin. Signs are counted likewise. A percentage is null where the mean size is within the margin. Agreement between methods doesn't show that they're right.", "quantities": [{"quantity": "the share of its energy that the projectile takes away, in %", "methods_and_checks": ["Each value is from one trajectory of a neutral atom into a slab at rest, by Born–Oppenheimer dynamics in VASP in the functional that is named. In r²SCAN this method passed our check against measured scattering and trapping of noble gases on Pt and W, which doesn't test damage or sputtering. The periodic cells are small, which can change what leaves and the damage. Such cells were tested against much larger ones with Ar, on a learned potential. Where either cell lost an atom off its top, both lost as many in about 70%. The counts of broken bonds differed by 28% of their mean. Bonds are judged by distance."], "members": [{"member": "30°", "note": "In r²SCAN: The Xe is reflected, and keeps 2.45 eV (36.1% of its energy). Nothing else leaves within 407 fs. No bond is left broken or new.", "r²SCAN": 36.1}, {"member": "45°", "note": "In r²SCAN: The Xe is reflected, and keeps 3.80 eV (55.9% of its energy). Nothing else leaves within 437 fs. No bond is left broken or new.", "r²SCAN": 55.9}]}, {"quantity": "the projectile's greatest depth beneath the host's highest atom, in Å", "methods_and_checks": ["Each value is from one trajectory of a neutral atom into a slab at rest, by Born–Oppenheimer dynamics in VASP in the functional that is named. In r²SCAN this method passed our check against measured scattering and trapping of noble gases on Pt and W, which doesn't test damage or sputtering."], "members": [{"member": "30°", "r²SCAN": -1.61}, {"member": "45°", "r²SCAN": -1.76}]}, {"quantity": "the greatest kinetic energy of any of the slab's atoms, in eV", "methods_and_checks": ["Each value is from one trajectory of a neutral atom into a slab at rest, by Born–Oppenheimer dynamics in VASP in the functional that is named. In r²SCAN this method passed our check against measured scattering and trapping of noble gases on Pt and W, which doesn't test damage or sputtering."], "members": [{"member": "30°", "r²SCAN": 1.44}, {"member": "45°", "r²SCAN": 0.9}]}, {"quantity": "the potential energy at the step with the greatest force on the projectile, in eV", "methods_and_checks": ["Single points in VASP on structures from one r²SCAN trajectory for each member, counted from the slab at rest and the projectile far away. All the methods share those structures, and what an impact leaves is partly chance, so their agreement doesn't make a jump between members a trend. No such energy has been checked against a measurement."], "members": [{"member": "30°", "r²SCAN": 3.89, "r²SCAN+rVV10": 3.54, "PBEsol": 3.17, "RPBE": 4.83}, {"member": "45°", "r²SCAN": 2.73, "r²SCAN+rVV10": 2.39, "PBEsol": 2.1, "RPBE": 3.59}], "agreement": {"margin": 0.2, "all methods": {"on_each_member's_sign": {"agree": 2, "disagree": 0}, "on_each_pair's_order": {"agree": 1, "disagree": 0}}, "r²SCAN+rVV10 against r²SCAN": {"on_each_member's_sign": {"agree": 2, "disagree": 0}, "on_each_pair's_order": {"agree": 1, "disagree": 0}, "mean_difference": -0.345, "mean_absolute_difference_as_percent_of_the_mean_size": 10.4, "mean_absolute_difference_in_changes_between_members_as_percent_of_their_mean_size": 0.9}, "PBEsol against r²SCAN": {"on_each_member's_sign": {"agree": 2, "disagree": 0}, "on_each_pair's_order": {"agree": 1, "disagree": 0}, "mean_difference": -0.675, "mean_absolute_difference_as_percent_of_the_mean_size": 20.4, "mean_absolute_difference_in_changes_between_members_as_percent_of_their_mean_size": 7.8}, "RPBE against r²SCAN": {"on_each_member's_sign": {"agree": 2, "disagree": 0}, "on_each_pair's_order": {"agree": 1, "disagree": 0}, "mean_difference": 0.9, "mean_absolute_difference_as_percent_of_the_mean_size": 27.2, "mean_absolute_difference_in_changes_between_members_as_percent_of_their_mean_size": 6.9}}}]}